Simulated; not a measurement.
{"formula": "La6IrTe5", "space_group": "C2/m", "property": "magnetic ground state among collinear orders", "method": {"name": "r²SCAN+rVV10", "program": "dft", "known_error": "On metals with no moment on V to Ni or in an f shell in our tests, it told rightly whether a magnet has a net moment or is an antiferromagnet in 4 of 7, gave moments to 7 of 18 that have no magnetic order, and made weak magnets' moments several times too large. Its competing phases and elements may have used any of our builds. Put on one zero, their energies agreed within 0.13 meV per atom in nine of ten, but about one magnetic run in fifty ended in another state."}, "notes": ["The moments are spins alone, and a site's is that within a sphere whose radius is about 0.4 of its atom's shortest bond.", "A label such as La1 counts that element's sites, in the structure's order.", "The values with spin–orbit coupling rest on a further run, with no atom moved and the spins started along c. All the others leave it out."], "caution": "Some of these results are doubtful; see the notes after them.", "structure": {"cell": {"a": 7.913, "b": 13.603, "c": 7.85, "beta": 109.42}, "sites": [["La", "4i", 0.2224, 0, 0.7644], ["La", "8j", 0.2257, 0.1509, 0.227], ["Ir", "2a", 0, 0, 0], ["Te", "2d", 0, 0.5, 0.5], ["Te", "4g", 0, 0.3355, 0], ["Te", "4h", 0, 0.1795, 0.5]], "relaxed_in": "r²SCAN+rVV10", "starting_structure": "a guess, made by putting other elements into another crystal's structure, and relaxing or resizing it with learned potentials"}, "values": {"magnetic_order": "ferromagnetic", "kind_of_order_is_decided_in_this_method": false, "net_moment_μB_per_formula_unit": 1.27, "magnetisation_T": 0.037, "site_moments_μB": {"La1": 0.07, "La2": 0.06, "Ir": -0.08}, "spin_polarisation_at_fermi_level_percent": -57, "with_spin_orbit": {"net_spin_moment_μB_per_formula_unit": 1.17}, "without_it_on_the_same_k_points": {"net_spin_moment_μB_per_formula_unit": 1.27}, "list_of_orders": [{"order": "parallel spins", "energy_meV_per_magnetic_atom": 0}, {"order": "no moments", "energy_meV_per_magnetic_atom": 7.2}]}, "ground_state": {"method": "r²SCAN+rVV10", "program": "dft", "energy_above_hull_meV_per_atom": 0}, "notes_on_the_results": {"notes": ["By their coarse meshes of k-points, the list's energies can be several meV off.", "The polarisation is averaged over about 0.1 eV, and is negative since it favours the minority spin.", "The magnetic order is undecided, since the lowest states are too close to rank with confidence. One of them has no moments, and the values are for another. The pairs that Te bridges at over 140° are La–Te–La at 6.43 to 6.98 Å (166 to 180°), all parallel. DFT often gives a metal weak moments that the real one lacks, so this one's may not be real.", "No state is clearly lower than this one, of those found from seven collinear starts. The list's distances and energies, per La or Ir atom, are from rougher runs with fewer k-points, on the structure relaxed from parallel spins. With the two compared states relaxed and with the full k-points, the best other state lies 3.4 meV per La or Ir atom higher. One rougher run, whose opposed spins are slight within the atomic spheres, ended 0.2 meV per La or Ir atom above parallel spins, and isn't counted among the other states."]}}